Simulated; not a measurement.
{"series": "Diffusion of Cl in place of Cu, with one Cu vacancy, along interfaces of CuAl2 (θ phase)", "what_changes": "the liner or cap", "about": "These values are gathered from the members' own records, and the series may have further members that aren't given here. A pair of members is compared in the methods that have both. The methods disagree on it if two put it in opposite orders, each by more than any stated margin, and it's otherwise too close to tell if one is within that margin. Signs are counted likewise. A percentage is null where the mean size is within the margin. Agreement between methods doesn't show that they're right.", "quantities": [{"quantity": "migration barrier in the easiest direction, in eV"}, {"quantity": "segregation energy of the lowest state, in eV (negative where it's bound)", "methods_and_checks": [{"for": ["coincidence interface of Al-terminated θ-CuAl2(001) with N-terminated WC-type TaN(0001)", "coincidence interface of Al-terminated θ-CuAl2(001) with O-terminated α-quartz SiO2(0001)", "coincidence interface of Al-terminated θ-CuAl2(001) with Ta-terminated WC-type TaN(0001)", "coincidence interface of Al-terminated θ-CuAl2(001) with Ti(0001)", "coincidence interface of Al-terminated θ-CuAl2(001) with TiN(001)"], "about": "r²SCAN forms and saddles in the DFT code, from a learned potential's search, with the other methods as single points on those structures, scaled to their own lattices. They're at 0 K, with one defect in a small periodic cell. Each migration barrier counts from the lowest state in its own cell, so an interface that binds the mover can have a higher one than the crystal and still carry more. A migration barrier leaves out the cost of forming the defect. Antisites weren't sought beside a guest, while one of the host's own defects stands for any small group that was found with that atom less or more. Guests weren't tried inside the liner or cap. This sort missed its lab check, of activation energies along wires' interfaces. Differences between liners or caps were off by 0.39 eV, or 128% of their measured size. Real liners and caps are often amorphous, and ours are crystals. "}, {"for": ["coincidence interface of Al-terminated θ-CuAl2(001) with two sheets of graphene"], "about": "r²SCAN+rVV10 forms and saddles in the DFT code, from a learned potential's search, with the other methods as single points on those structures, scaled to their own lattices. They're at 0 K, with one defect in a small periodic cell. Each migration barrier counts from the lowest state in its own cell, so an interface that binds the mover can have a higher one than the crystal and still carry more. A migration barrier leaves out the cost of forming the defect. Antisites weren't sought beside a guest, while one of the host's own defects stands for any small group that was found with that atom less or more. Guests weren't tried inside the liner or cap. This sort missed its lab check, of activation energies along wires' interfaces. Differences between liners or caps were off by 0.39 eV, or 128% of their measured size. Real liners and caps are often amorphous, and ours are crystals. "}], "members": [{"member": "coincidence interface of Al-terminated θ-CuAl2(001) with N-terminated WC-type TaN(0001)", "note": "In the perfect crystal its lowest form is Al on Cu and an empty site of Cu. For Cl in place of Cu, with one Cu vacancy, at the interface: its route along [010] passes a form with an atom on another element's site, and such routes weren't sought systematically. For Cl in place of Cu, with one Cu vacancy, at the interface: its highest hop along [010] moves 4 atoms at once, by 7.4 Å in all, in a cell only 8.5 Å wide, so its barrier may depend on that width. For Cl in place of Cu, with one Cu vacancy, in the perfect crystal: its lowest form has an atom on another element's site, and might come apart. Such forms weren't sought systematically, so other cells may have one that was missed. The relaxed hops of its routes don't pass that form, so its barriers assume equilibrium between the forms, and leaving it may take more. For Cl in place of Cu, with one Cu vacancy, in the perfect crystal: its route in any direction passes a form with an atom on another element's site, and such routes weren't sought systematically. At the interface a lone Cu vacancy's lowest form has antisites in r²SCAN. Those weren't sought systematically beside the guest, so the pair may be only metastable, and its values don't compare with that vacancy's. The clean interface already has Cu on or near sites of the crystal's Al (2.6 to 3.2 Å from the plane) and Al on a site of the crystal's Cu (3.6 Å from the plane). Sites here are named by their atoms in the clean cell. So a guest or vacancy in such an atom's place is really on the other sublattice, and its binding includes that antisite's removal, while the other element in its place restores the crystal's order.", "r²SCAN": -2.58, "PBEsol": -2.55, "RPBE": -2.14}, {"member": "coincidence interface of Al-terminated θ-CuAl2(001) with O-terminated α-quartz SiO2(0001)", "note": "In the perfect crystal its lowest form is Al on Cu and an empty site of Cu. For Cl in place of Cu, with one Cu vacancy, at the interface: its route along [010] passes a form with an atom on another element's site, and such routes weren't sought systematically. For Cl in place of Cu, with one Cu vacancy, in the perfect crystal: its lowest form has an atom on another element's site, and might come apart. Such forms weren't sought systematically, so other cells may have one that was missed. The relaxed hops of its routes don't pass that form, so its barriers assume equilibrium between the forms, and leaving it may take more. For Cl in place of Cu, with one Cu vacancy, in the perfect crystal: its route in any direction passes a form with an atom on another element's site, and such routes weren't sought systematically. At the interface a lone Cu vacancy's lowest form has antisites in r²SCAN. Those weren't sought systematically beside the guest, so the pair may be only metastable, and its values don't compare with that vacancy's.", "r²SCAN": -3.18, "PBEsol": -2.83, "RPBE": -2.81}, {"member": "coincidence interface of Al-terminated θ-CuAl2(001) with Ta-terminated WC-type TaN(0001)", "note": "In the perfect crystal its lowest form is Al on Cu and an empty site of Cu. For Cl in place of Cu, with one Cu vacancy, at the interface: its route along [010] passes a form with an atom on another element's site, and such routes weren't sought systematically. For Cl in place of Cu, with one Cu vacancy, at the interface: its highest hop along [010] moves 7 atoms at once, by 8.8 Å in all, in a cell only 8.5 Å wide, so its barrier may depend on that width. For Cl in place of Cu, with one Cu vacancy, in the perfect crystal: its lowest form has an atom on another element's site, and might come apart. Such forms weren't sought systematically, so other cells may have one that was missed. The relaxed hops of its routes don't pass that form, so its barriers assume equilibrium between the forms, and leaving it may take more. For Cl in place of Cu, with one Cu vacancy, in the perfect crystal: its route in any direction passes a form with an atom on another element's site, and such routes weren't sought systematically. At the interface a lone Cu vacancy's lowest route passes through antisites in r²SCAN. Those weren't sought systematically beside the guest, so the guest's barrier may be too high, and its values don't compare with that vacancy's. Unlike atoms of the wire have changed places beside the clean interface, so some may lie on the other element's sites. Sites here are named by their atoms in the clean cell. So a guest or vacancy in such an atom's place is really on the other sublattice, and its binding includes that antisite's removal, while the other element in its place restores the crystal's order.", "r²SCAN": -1.67, "PBEsol": -1.73, "RPBE": -1.54}, {"member": "coincidence interface of Al-terminated θ-CuAl2(001) with Ti(0001)", "note": "At the interface its lowest form is Al on Cu and an empty site of Cu, which in r²SCAN is 0.11 eV under the lowest listed one with no antisite. In the perfect crystal its lowest form is Al on Cu and an empty site of Cu. For Cl in place of Cu, with one Cu vacancy, at the interface: the host can rebuild around it into a structure that is 0.56 eV lower in r²SCAN, at the relaxations' settings. That was set aside, so its forms here are only metastable, and a route through rebuilt ones might have a lower top. For Cl in place of Cu, with one Cu vacancy, at the interface: its lowest form has an atom on another element's site, and might come apart. Such forms weren't sought systematically, so other cells may have one that was missed. In r²SCAN, at the relaxations' settings, it lies 0.05 eV under the lowest relaxed form with none, from which its barriers would be that much lower. The relaxed hops of its routes don't pass that form, so its barriers assume equilibrium between the forms, and leaving it may take more. For Cl in place of Cu, with one Cu vacancy, at the interface: its route along [010] passes a form with an atom on another element's site, and such routes weren't sought systematically. For Cl in place of Cu, with one Cu vacancy, at the interface: in r²SCAN, the cell without the defect is magnetic, which may be an artefact. For Cl in place of Cu, with one Cu vacancy, at the interface: the final single point at its lowest form is magnetic, which lowers it by 0.15 eV in r²SCAN, and it wasn't relaxed in that state. For Cl in place of Cu, with one Cu vacancy, at the interface: the final single point at its highest point along [010] is magnetic, which lowers it by 0.15 eV in r²SCAN, and it wasn't relaxed in that state. For Cl in place of Cu, with one Cu vacancy, at the interface: its highest hop along [010] moves 4 atoms at once, by 7.2 Å in all, in a cell only 8.5 Å wide, so its barrier may depend on that width. For Cl in place of Cu, with one Cu vacancy, in the perfect crystal: its lowest form has an atom on another element's site, and might come apart. Such forms weren't sought systematically, so other cells may have one that was missed. The relaxed hops of its routes don't pass that form, so its barriers assume equilibrium between the forms, and leaving it may take more. For Cl in place of Cu, with one Cu vacancy, in the perfect crystal: its route in any direction passes a form with an atom on another element's site, and such routes weren't sought systematically. At the interface a lone Cu vacancy's lowest form has antisites in r²SCAN. Those weren't sought systematically beside the guest, so the pair may be only metastable, and its values don't compare with that vacancy's.", "r²SCAN": -2.0, "PBEsol": -1.99, "RPBE": -1.72}, {"member": "coincidence interface of Al-terminated θ-CuAl2(001) with TiN(001)", "note": "At the interface its lowest form is Al on Cu and an empty site of Cu. In the perfect crystal its lowest form is Al on Cu and an empty site of Cu. For Cl in place of Cu, with one Cu vacancy, at the interface: its lowest form has an atom on another element's site, and might come apart. Such forms weren't sought systematically, so other cells may have one that was missed. In r²SCAN, at the relaxations' settings, it lies 0.43 eV under the lowest relaxed form with none, from which its barriers would be that much lower. For Cl in place of Cu, with one Cu vacancy, at the interface: its route along [010] passes a form with an atom on another element's site, and such routes weren't sought systematically. For Cl in place of Cu, with one Cu vacancy, in the perfect crystal: its lowest form has an atom on another element's site, and might come apart. Such forms weren't sought systematically, so other cells may have one that was missed. The relaxed hops of its routes don't pass that form, so its barriers assume equilibrium between the forms, and leaving it may take more. For Cl in place of Cu, with one Cu vacancy, in the perfect crystal: its route in any direction passes a form with an atom on another element's site, and such routes weren't sought systematically. At the interface a lone Cu vacancy's lowest route passes through antisites in r²SCAN. Those weren't sought systematically beside the guest, so the guest's barrier may be too high, and its values don't compare with that vacancy's.", "r²SCAN": -0.53, "PBEsol": -0.4, "RPBE": -0.55}, {"member": "coincidence interface of Al-terminated θ-CuAl2(001) with two sheets of graphene", "note": "At the interface its lowest form is Al on Cu and an empty site of Cu. In the perfect crystal its lowest form is Al on Cu and an empty site of Cu. For Cl in place of Cu, with one Cu vacancy, at the interface: its lowest form has an atom on another element's site, and might come apart. Such forms weren't sought systematically, so other cells may have one that was missed. In r²SCAN+rVV10, at the relaxations' settings, it lies 0.72 eV under the lowest relaxed form with none, from which its barriers would be that much lower. The relaxed hops of its routes don't pass that form, so its barriers assume equilibrium between the forms, and leaving it may take more. For Cl in place of Cu, with one Cu vacancy, at the interface: its route along [010] passes a form with an atom on another element's site, and such routes weren't sought systematically. For Cl in place of Cu, with one Cu vacancy, at the interface: in RPBE+D4, the program warns that its dispersion energy in the cell without the defect may not compare with other structures'. For Cl in place of Cu, with one Cu vacancy, at the interface: in RPBE+D4, the program warns that its dispersion energy at its lowest form may not compare with other structures'. For Cl in place of Cu, with one Cu vacancy, at the interface: in RPBE+D4, the program warns that its dispersion energy at its highest point along [010] may not compare with other structures'. For Cl in place of Cu, with one Cu vacancy, at the interface: its highest hop along [010] moves 4 atoms at once, by 7.4 Å in all, in a cell only 8.5 Å wide, so its barrier may depend on that width. For Cl in place of Cu, with one Cu vacancy, in the perfect crystal: its lowest form has an atom on another element's site, and might come apart. Such forms weren't sought systematically, so other cells may have one that was missed. The relaxed hops of its routes don't pass that form, so its barriers assume equilibrium between the forms, and leaving it may take more. For Cl in place of Cu, with one Cu vacancy, in the perfect crystal: its route in any direction passes a form with an atom on another element's site, and such routes weren't sought systematically. For Cl in place of Cu, with one Cu vacancy, in the perfect crystal: its highest hop in any direction moves 4 atoms at once, by 9.2 Å in all, in a cell only 9.6 Å wide, so its barrier may depend on that width. At the interface a lone Cu vacancy's lowest form has antisites in r²SCAN+rVV10. Those weren't sought systematically beside the guest, so the pair may be only metastable, and its values don't compare with that vacancy's.", "r²SCAN+rVV10": -2.28, "rev-vdW-DF2": -1.94, "RPBE+D4": -2.7}], "agreement": {"margin": 0.05, "all methods": {"on_each_member's_sign": {"agree": 6, "disagree": 0}, "on_each_pair's_order": {"agree": 10, "disagree": 0}}, "PBEsol against r²SCAN": {"on_each_member's_sign": {"agree": 5, "disagree": 0}, "on_each_pair's_order": {"agree": 10, "disagree": 0}, "mean_difference": 0.092, "mean_absolute_difference_as_percent_of_the_mean_size": 5.8, "mean_absolute_difference_in_changes_between_members_as_percent_of_their_mean_size": 15.1}, "RPBE against r²SCAN": {"on_each_member's_sign": {"agree": 5, "disagree": 0}, "on_each_pair's_order": {"agree": 10, "disagree": 0}, "mean_difference": 0.24, "mean_absolute_difference_as_percent_of_the_mean_size": 12.4, "mean_absolute_difference_in_changes_between_members_as_percent_of_their_mean_size": 18.7}}}, {"quantity": "migration barrier in the easiest direction less the perfect crystal's, in eV"}, {"quantity": "activation energy of that mover's dilute flux in the easiest direction less the perfect crystal's, in eV (with the segregation energy counted)"}]}